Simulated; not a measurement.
{"material": "amorphous Si₄₈Sr₄₀Ta₁₂ oxynitride with 14% N", "family": "silicate, aluminate and oxynitride glasses", "design": {"Al": 0, "Mg": 0, "Sr": 40, "La": 0, "Y": 0, "Sc": 0, "Ta": 12, "Ti": 0, "nitrogen": 14}, "nominal_atomic_percent": {"Si": 18.81, "Sr": 15.68, "Ta": 4.7, "O": 52.29, "N": 8.51}, "method": "One small cell of this glass, which a learned potential quenched from the melt. r²SCAN in the DFT code relaxed the atoms without spin, in a cell whose volume the potential had set, and HSE06 was run on the result. A gap lies between a cell's highest filled and lowest empty levels at Γ, so tail and defect states count. The formation energy is from the elements' crystals and O₂ and N₂ molecules, with no correction. The quench is many orders of magnitude faster than any real melt's, and the glass has no hydrogen or pores, so a deposited film may be denser or lighter. This composition may crystallise, unmix or lose nitrogen when it is really melted.", "check_against_measurements": "None of these values has been checked against measurements.", "atoms_in_the_cell": {"N": 6, "O": 41, "Si": 14, "Sr": 12, "Ta": 4}, "shows_crystalline_order": false, "formation_energy_ev_per_atom": -2.852, "r2scan_gap_ev": 3.324, "hse06_gap_ev": 4.276, "relaxation": {"converged": true, "steps": 8, "energy_change_ev": -0.204, "largest_force_left_ev_per_angstrom": 0.044}, "structure_from_the_learned_potential": {"cubic_cell_side_angstrom": 10.484, "positions_angstrom": {"N": [[1.916, 1.547, 7.298], [0.504, 4.744, 3.106], [5.551, 6.916, 7.049], [0.318, 10.339, 1.624], [8.086, 5.923, 6.328], [4.488, 2.097, 6.332]], "O": [[9.964, 2.17, 3.06], [3.614, 9.866, 0.436], [7.131, 5.276, 10.206], [2.67, 7.959, 1.865], [7.823, 8.382, 7.696], [8.232, 0.938, 0.336], [10.407, 1.963, 9.467], [2.059, 2.355, 1.633], [6.065, 10.4, 10.007], [3.506, 3.478, 8.533], [1.373, 3.899, 5.679], [4.987, 6.659, 1.232], [2.558, 5.988, 0.146], [1.011, 10.355, 9.146], [8.628, 4.002, 1.88], [10.475, 7.977, 7.78], [3.908, 4.464, 4.884], [1.603, 6.765, 4.789], [6.407, 3.885, 5.869], [6.729, 5.537, 3.832], [9.016, 6.874, 1.171], [7.425, 0.249, 4.908], [2.739, 7.209, 7.539], [10.178, 2.21, 6.798], [2.73, 10.343, 3.016], [4.994, 9.137, 2.665], [10.146, 5.046, 9.566], [6.865, 2.262, 8.829], [3.958, 8.853, 5.961], [3.973, 0.94, 8.811], [9.538, 0.036, 7.677], [3.267, 5.524, 2.694], [7.04, 8.212, 5.188], [4.376, 8.804, 8.701], [8.036, 9.222, 2.865], [9.192, 9.073, 9.836], [8.687, 3.877, 4.544], [1.376, 1.352, 4.698], [6.072, 2.182, 0.943], [5.483, 2.532, 3.827], [9.645, 8.999, 4.913]], "Si": [[9.644, 3.776, 3.185], [0.411, 1.136, 8.097], [3.532, 2.084, 7.71], [6.764, 1.456, 10.193], [9.262, 8.94, 8.177], [3.407, 6.505, 1.383], [1.131, 2.316, 5.985], [7.497, 4.935, 5.102], [4.511, 10.148, 9.57], [3.559, 9.369, 2.003], [4.967, 3.245, 5.201], [7.135, 7.309, 6.61], [4.191, 7.883, 7.282], [8.103, 9.293, 4.493]], "Sr": [[6.893, 8.269, 0.957], [4.922, 7.069, 4.289], [7.601, 1.34, 2.722], [5.682, 4.612, 8.278], [4.831, 0.19, 4.703], [1.433, 8.984, 6.0], [10.419, 7.899, 2.858], [5.711, 4.306, 1.976], [10.474, 5.638, 7.084], [7.796, 1.759, 6.705], [1.77, 3.764, 10.169], [1.805, 8.034, 9.548]], "Ta": [[1.219, 1.195, 2.713], [10.008, 0.248, 10.456], [8.825, 5.247, 0.386], [2.028, 5.094, 4.188]]}}, "structure_relaxed_by_dft": {"cubic_cell_side_angstrom": 10.484, "positions_angstrom": {"N": [[1.918, 1.561, 7.326], [0.424, 4.926, 3.18], [5.55, 6.945, 7.032], [0.246, 10.389, 1.648], [8.099, 5.974, 6.273], [4.514, 2.111, 6.36]], "O": [[10.029, 2.259, 3.09], [3.627, 9.896, 0.474], [7.106, 5.289, 10.16], [2.667, 7.932, 1.836], [7.853, 8.405, 7.655], [8.247, 0.973, 0.325], [10.371, 1.95, 9.453], [2.055, 2.396, 1.774], [6.074, 10.407, 10.041], [3.484, 3.454, 8.573], [1.374, 3.906, 5.658], [4.951, 6.624, 1.185], [2.509, 5.949, 0.126], [1.004, 10.346, 9.164], [8.648, 3.993, 1.848], [0.01, 7.924, 7.771], [3.92, 4.442, 4.859], [1.834, 6.792, 4.739], [6.396, 3.934, 5.883], [6.683, 5.565, 3.813], [9.0, 6.85, 1.108], [7.53, 0.258, 4.886], [2.76, 7.239, 7.537], [10.184, 2.237, 6.804], [2.692, 10.309, 3.01], [4.966, 9.092, 2.696], [10.11, 4.994, 9.535], [6.874, 2.272, 8.831], [3.97, 8.933, 6.027], [4.002, 0.928, 8.818], [9.606, 0.0, 7.617], [3.231, 5.444, 2.63], [7.032, 8.243, 5.168], [4.378, 8.787, 8.768], [8.045, 9.183, 2.841], [9.21, 9.065, 9.803], [8.639, 3.901, 4.509], [1.391, 1.355, 4.735], [6.092, 2.208, 0.954], [5.531, 2.509, 3.863], [9.676, 8.932, 4.867]], "Si": [[9.639, 3.849, 3.187], [0.412, 1.122, 8.093], [3.546, 2.07, 7.731], [6.767, 1.473, 10.198], [9.299, 8.921, 8.144], [3.374, 6.465, 1.352], [1.141, 2.335, 6.006], [7.467, 4.969, 5.08], [4.521, 10.155, 9.608], [3.548, 9.343, 2.011], [4.986, 3.238, 5.215], [7.132, 7.342, 6.587], [4.207, 7.929, 7.308], [8.138, 9.28, 4.464]], "Sr": [[6.85, 8.204, 0.977], [4.865, 7.069, 4.345], [7.647, 1.378, 2.729], [5.628, 4.618, 8.266], [4.896, 0.191, 4.709], [1.451, 8.959, 6.011], [10.386, 7.823, 2.819], [5.612, 4.269, 2.033], [10.385, 5.564, 7.117], [7.79, 1.793, 6.693], [1.73, 3.694, 10.19], [1.818, 8.009, 9.537]], "Ta": [[1.21, 1.184, 2.767], [9.994, 0.236, 10.451], [8.788, 5.217, 0.339], [2.052, 5.084, 4.165]]}}, "run_times": ["a learned potential's quench at 7 K/ps in LAMMPS, 4 melts to a run, 4 runs (399 to 403 atoms): 2,641 to 2,689 s each on 4 vCPUs (AMD EPYC).", "a learned potential's quench of 6 small cells in LAMMPS (81 atoms): 314 s on 4 vCPUs (AMD EPYC).", "r²SCAN relaxation, 6 runs (77 to 84 atoms): 45 to 109 s each on 16 vCPUs (Intel Xeon).", "r²SCAN single point, 6 runs (77 to 84 atoms): 6 to 13 s each on 16 vCPUs (Intel Xeon).", "HSE06 single point, 6 runs (77 to 84 atoms): 13 to 25 s each on 16 vCPUs (AMD EPYC, Intel Xeon)."]}